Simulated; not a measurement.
{"material": "F-43m BP(110) on R3c ZnSnO₃(11-20)", "family": "junctions of semiconductors and insulators", "design": {"substrate": "ZnSnO3", "film": "BP", "fit": 1}, "method": "One abrupt interface between two stoichiometric slabs in vacuum, at 0 K, with the film strained to the substrate. Indices are on the axes of each space group's standard setting. Each crystal was relaxed beforehand in r²SCAN+rVV10 in VASP. The learned potential PET-MAD ranked its faces and endings, and with D3 chose the arrangement, and but for magnetic metals and some other magnets set the film's thinning and inner displacements and each slab's far face, which DFT holds as they are. r²SCAN+rVV10 in our DFT code (PAW, 480 eV, dipole correction) relaxed up to 6 Å on each side of the interface, and the same atoms of each slab alone, for up to three pairs of endings. The values are those of the pair with the highest work of separation less the cost of its two cuts, which is the potential's less what the bare slabs gain in DFT. Band edges are those of the unstrained bulk crystals in HSE06, plus any spin–orbit shift from r²SCAN in VASP, lined up by the atoms' potentials in each slab's middle, and followed to the interface along any field there.", "check_against_measurements": {"summary": "The valence offsets were compared with published measurements on 103 pairs, whatever face was measured, and the conduction offsets on 40, many of them derived from measured gaps. They were 0.91 and 0.93 eV off (root mean square). Half of the valence offsets were within 0.38 eV, but 19 missed by over 1 eV, and the worst by 3.9 eV. Sorted afterwards, those with a face that is said to be made neutral by a partly filled plane, or with a warning of a field, did no better than predicting no change, and those with a gap of over 6 eV were about 1.2 eV off. The work and the dipole are unchecked. About a fifth of the library was added after this comparison: most of its magnets, ordered alloys and semimetals, every crystal of over 24 atoms, and those with Pr, Nd or a noble gas.", "properties": {"valence offset": {"bar": "missed, with a mean error in a change of 0.92 eV, against a bar of 0.35 and 1.76 for predicting no change", "least_change_taken_as_resolved": "0.95 eV"}, "conduction offset": {"bar": "missed, with a mean error in a change of 0.70 eV, against a bar of 0.35 and 1.42 for predicting no change", "least_change_taken_as_resolved": "0.95 eV"}}}, "known_limit": "Our DFT code often warns that a k-mesh, which is shifted off Γ, lacks the crystal's symmetry. For 107 bulk crystals with that warning, the HSE06 gaps were within 0.1 eV of VASP's. Its effect on the slabs is untested.", "warnings": ["Nothing tests how far the two crystals would react in time, or whether this interface could be grown. Other faces, endings or oxygen contents can give very different values."], "caution": "Some of these results are doubtful; see the notes after them.", "substrate": {"formula": "ZnSnO3", "space_group": "R3c", "lattice_lengths_A": [5.268, 5.268, 13.991], "face": "(11-20)", "cells_in_the_ending": 1, "outer_planes_before_relaxing": "O₃, Zn₂Sn₂ at 1.0 Å, O₃ at 1.9 Å, O₃ at 2.8 Å", "on_the_relaxed_bare_face": "each element's outermost atom lies at a depth of 0.0 Å for O, 0.9 Å for Zn and 1.1 Å for Sn", "hse06_gap_eV": 3.15, "r2scan_rvv10_gap_without_spin_orbit_coupling_eV": 1.97, "spin_orbit_coupling_included": true, "bare_ionisation_energy_eV": 8.79, "bare_electron_affinity_eV": 5.64}, "film": {"formula": "BP", "space_group": "F-43m", "lattice_lengths_A": [4.527, 4.527, 4.527], "face": "(110)", "cells_in_the_ending": 1, "outer_planes_before_relaxing": "BP, BP at 1.6 Å", "on_the_relaxed_bare_face": "each element's outermost atom lies at a depth of 0.0 Å for P and 0.5 Å for B", "note": "The lattice lengths are the unstrained crystal's, and the bare levels the strained film's.", "hse06_gap_eV": 1.95, "r2scan_rvv10_gap_without_spin_orbit_coupling_eV": 1.38, "spin_orbit_coupling_included": false, "bare_ionisation_energy_eV": 6.03, "bare_electron_affinity_eV": 4.08}, "fit": "3 cells of BP(110) on 1 of ZnSnO₃(11-20), with [1-1-2] along [1-10-1], in 42.6 Å² and 154 atoms; the film is strained by +3.0% and −5.0% in the plane and +1.0% along its normal", "values": {"valence_offset_eV": 2.73, "conduction_offset_eV": 1.54, "work_of_separation_J_per_m2": 2.84, "shortest_distance_across_A": 1.45, "interface_dipole_eV": -0.03, "alignment": "staggered (type II), with the lower conduction edge in ZnSnO₃ and the higher valence edge in BP"}, "standard_errors": {"valence_offset_eV": 0.2, "conduction_offset_eV": 0.2, "interface_dipole_eV": 0.2}, "definitions": {"valence_offset_eV": "The film's valence edge less the substrate's.", "conduction_offset_eV": "The film's conduction edge less the substrate's.", "work_of_separation_J_per_m2": "The energy to part the interface into two relaxed slabs, with the film still strained.", "shortest_distance_across_A": "The shortest distance between an atom of the substrate and one of the film.", "interface_dipole_eV": "How far joining raises the film's levels against the substrate's, from where a common vacuum level puts them.", "standard_errors": "Rough allowances for tied endings, a field in a slab, charge in r²SCAN's bands or a semimetal's gap on the k-mesh. They aren't statistical, and leave out the method's own error."}, "search": ["the learned potential PET-MAD, with D3's dispersion, relaxed 32 placings, and has a work of separation of 2.90 J/m² for this one", "ZnSnO₃ ends, before relaxing and in one cell of its face, in O₃, Zn₂Sn₂ at 1.0 Å, O₃ at 1.9 Å, O₃ at 2.8 Å", "BP ends, before relaxing and in one cell of its face, in BP, BP at 1.6 Å"], "other_endings": [], "bonding": "shortest distance across 1.45 Å (B–O, the film's atom first); contacts within 1.17 times their covalent radii and 0.7 Å of both atoms' shortest: B–O 4.7 per nm² at 1.45–1.46 Å, P–O 2.4 per nm² at 1.61 Å, B–Sn 2.4 per nm² at 2.40 Å, P–Zn 2.4 per nm² at 2.47 Å, P–Sn 2.4 per nm² at 2.49 Å", "structure": {"cell_A": [[5.568, 0.0, 0.0], [0.584, 7.642, 0.0], [0.0, 0.0, 53.76]], "symbols": "O O O Zn Zn Sn Sn O O O O O O Zn Zn Sn Sn O O O O O O Zn Zn Sn Sn O O O O O O Zn Zn Sn Sn O O O O O O Zn Zn Sn Sn O O O O O O Zn Zn Sn Sn O O O O O O Zn Zn Sn Sn O O O B P B P B P B P B P B P B P B P B P B P B P B P B P B P B P B P B P B P B P B P B P B P B P B P B P B P B P B P B P B P B P B P B P B P B P B P B P B P B P B P B P B P", "substrate_atoms": 70, "positions_from_the_learned_potential_A": [[4.34, 4.9, 6.74], [0.67, 2.05, 7.05], [2.63, 7.43, 7.11], [0.09, 0.1, 7.75], [5.42, 3.66, 7.62], [2.41, 1.66, 7.94], [2.92, 5.56, 7.86], [2.57, 3.58, 8.56], [0.97, 5.89, 8.55], [4.17, 0.98, 8.74], [1.39, 0.93, 9.55], [3.76, 5.89, 9.67], [5.27, 3.55, 9.67], [3.11, 3.84, 10.46], [3.41, 7.62, 10.51], [5.67, 5.47, 10.38], [5.32, 1.67, 10.45], [5.53, 7.38, 11.18], [3.46, 2.05, 11.28], [1.68, 4.78, 11.48], [4.46, 4.78, 12.05], [0.67, 2.05, 12.24], [2.76, 7.38, 12.33], [6.15, 7.64, 13.08], [5.86, 3.82, 13.08], [2.55, 1.66, 13.08], [2.84, 5.48, 13.08], [2.47, 3.56, 13.84], [0.96, 5.88, 13.93], [4.16, 0.96, 14.12], [1.38, 0.96, 14.68], [3.74, 5.88, 14.87], [5.25, 3.56, 14.96], [3.08, 3.82, 15.72], [3.37, 7.64, 15.72], [5.63, 5.48, 15.72], [5.33, 1.66, 15.72], [5.55, 7.38, 16.47], [3.45, 2.05, 16.56], [1.67, 4.78, 16.75], [4.46, 4.78, 17.31], [0.67, 2.05, 17.51], [2.76, 7.38, 17.6], [6.15, 7.64, 18.35], [5.86, 3.82, 18.35], [2.55, 1.66, 18.35], [2.84, 5.48, 18.35], [2.47, 3.56, 19.1], [0.96, 5.88, 19.2], [4.16, 0.99, 19.41], [1.39, 0.98, 19.96], [3.73, 5.85, 20.16], [5.25, 3.56, 20.23], [3.06, 3.76, 20.99], [2.83, 0.02, 20.92], [5.64, 5.44, 20.96], [5.35, 1.69, 20.99], [5.52, 7.37, 21.62], [3.47, 2.04, 21.94], [1.71, 4.76, 22.11], [4.54, 4.83, 22.57], [0.73, 2.1, 22.77], [2.71, 7.38, 22.8], [0.71, 7.54, 23.34], [5.59, 3.66, 23.83], [2.57, 1.59, 23.75], [2.89, 5.51, 23.56], [3.59, 3.39, 24.46], [0.72, 5.96, 24.53], [4.46, 0.93, 24.49], [2.49, 6.55, 46.54], [0.75, 5.83, 47.02], [5.45, 6.36, 45.26], [3.57, 5.74, 45.22], [2.66, 6.36, 43.59], [0.77, 5.74, 43.62], [5.44, 6.35, 41.99], [3.56, 5.73, 41.99], [2.66, 6.35, 40.37], [0.77, 5.73, 40.37], [5.44, 6.35, 38.76], [3.56, 5.73, 38.76], [2.66, 6.35, 37.14], [0.77, 5.73, 37.14], [5.44, 6.35, 35.52], [3.56, 5.73, 35.52], [2.66, 6.35, 33.91], [0.77, 5.73, 33.9], [5.44, 6.35, 32.29], [3.56, 5.73, 32.29], [2.67, 6.35, 30.67], [0.78, 5.73, 30.68], [5.47, 6.36, 29.07], [3.58, 5.73, 29.06], [2.7, 6.37, 27.45], [0.83, 5.71, 27.48], [5.65, 6.3, 25.78], [3.69, 5.73, 25.89], [3.96, 1.46, 46.54], [2.21, 0.74, 47.02], [1.35, 1.26, 45.26], [5.04, 0.64, 45.22], [4.13, 1.26, 43.59], [2.24, 0.64, 43.62], [1.34, 1.26, 41.99], [5.02, 0.63, 41.99], [4.13, 1.26, 40.37], [2.24, 0.63, 40.37], [1.34, 1.26, 38.76], [5.02, 0.63, 38.76], [4.13, 1.26, 37.14], [2.24, 0.63, 37.14], [1.34, 1.26, 35.52], [5.02, 0.63, 35.52], [4.13, 1.26, 33.91], [2.24, 0.63, 33.9], [1.34, 1.26, 32.29], [5.02, 0.63, 32.29], [4.13, 1.26, 30.68], [2.24, 0.63, 30.67], [1.36, 1.26, 29.05], [5.04, 0.64, 29.06], [4.15, 1.25, 27.45], [2.26, 0.66, 27.41], [1.39, 1.35, 25.83], [5.14, 0.6, 25.9], [0.44, 4.0, 46.54], [4.26, 3.28, 47.02], [3.4, 3.81, 45.26], [1.52, 3.19, 45.22], [0.61, 3.81, 43.59], [4.29, 3.19, 43.62], [3.39, 3.8, 41.99], [1.5, 3.18, 41.99], [0.61, 3.8, 40.37], [4.29, 3.18, 40.37], [3.39, 3.8, 38.76], [1.5, 3.18, 38.76], [0.61, 3.8, 37.14], [4.29, 3.18, 37.14], [3.39, 3.8, 35.52], [1.5, 3.18, 35.52], [0.61, 3.8, 33.91], [4.29, 3.18, 33.9], [3.39, 3.8, 32.29], [1.5, 3.18, 32.29], [0.6, 3.8, 30.69], [4.28, 3.18, 30.67], [3.36, 3.8, 29.06], [1.48, 3.18, 29.08], [0.54, 3.81, 27.51], [4.23, 3.17, 27.44], [3.26, 3.79, 25.82], [1.33, 3.28, 25.88]], "relaxed_positions_A": [[4.34, 4.9, 6.74], [0.67, 2.05, 7.05], [2.63, 7.43, 7.11], [0.09, 0.1, 7.75], [5.42, 3.66, 7.62], [2.41, 1.66, 7.94], [2.92, 5.56, 7.86], [2.57, 3.58, 8.56], [0.97, 5.89, 8.55], [4.17, 0.98, 8.74], [1.39, 0.93, 9.55], [3.76, 5.89, 9.67], [5.27, 3.55, 9.67], [3.11, 3.84, 10.46], [3.41, 7.62, 10.51], [5.67, 5.47, 10.38], [5.32, 1.67, 10.45], [5.53, 7.38, 11.18], [3.46, 2.05, 11.28], [1.68, 4.78, 11.48], [4.46, 4.78, 12.05], [0.67, 2.05, 12.24], [2.76, 7.38, 12.33], [6.15, 7.64, 13.08], [5.86, 3.82, 13.08], [2.55, 1.66, 13.08], [2.84, 5.48, 13.08], [2.47, 3.56, 13.84], [0.96, 5.88, 13.93], [4.16, 0.96, 14.12], [1.38, 0.96, 14.68], [3.74, 5.88, 14.87], [5.25, 3.56, 14.96], [3.08, 3.82, 15.72], [3.37, 7.64, 15.72], [5.63, 5.48, 15.72], [5.33, 1.66, 15.72], [5.55, 7.38, 16.47], [3.45, 2.05, 16.56], [1.67, 4.78, 16.75], [4.46, 4.78, 17.31], [0.67, 2.05, 17.51], [2.76, 7.38, 17.6], [6.15, 7.64, 18.35], [5.86, 3.82, 18.35], [2.55, 1.66, 18.35], [2.84, 5.48, 18.35], [2.47, 3.56, 19.1], [0.96, 5.88, 19.2], [4.17, 1.0, 19.38], [1.38, 0.98, 19.95], [3.74, 5.87, 20.13], [5.25, 3.56, 20.21], [3.06, 3.76, 21.01], [2.82, 0.02, 20.93], [5.63, 5.44, 20.97], [5.35, 1.7, 20.99], [5.52, 7.37, 21.6], [3.47, 2.03, 21.91], [1.7, 4.77, 22.07], [4.5, 4.82, 22.55], [0.71, 2.1, 22.76], [2.7, 7.38, 22.78], [0.7, 7.56, 23.33], [5.57, 3.68, 23.84], [2.56, 1.57, 23.75], [2.85, 5.51, 23.57], [3.57, 3.38, 24.45], [0.74, 5.95, 24.52], [4.44, 0.92, 24.48], [2.5, 6.55, 46.56], [0.75, 5.83, 47.04], [5.45, 6.35, 45.27], [3.58, 5.73, 45.24], [2.67, 6.35, 43.61], [0.78, 5.73, 43.63], [5.45, 6.35, 42.01], [3.56, 5.72, 42.01], [2.67, 6.35, 40.39], [0.78, 5.72, 40.39], [5.45, 6.35, 38.77], [3.56, 5.72, 38.77], [2.67, 6.35, 37.16], [0.78, 5.72, 37.16], [5.45, 6.35, 35.54], [3.56, 5.72, 35.54], [2.67, 6.35, 33.92], [0.78, 5.72, 33.92], [5.45, 6.35, 32.3], [3.56, 5.72, 32.3], [2.68, 6.35, 30.69], [0.78, 5.72, 30.69], [5.47, 6.36, 29.08], [3.58, 5.72, 29.07], [2.7, 6.36, 27.46], [0.82, 5.71, 27.49], [5.67, 6.3, 25.77], [3.69, 5.71, 25.9], [3.96, 1.45, 46.56], [2.22, 0.73, 47.04], [1.35, 1.26, 45.27], [5.04, 0.64, 45.24], [4.13, 1.26, 43.61], [2.24, 0.64, 43.63], [1.35, 1.25, 42.01], [5.03, 0.63, 42.01], [4.13, 1.25, 40.39], [2.24, 0.63, 40.39], [1.35, 1.25, 38.77], [5.03, 0.63, 38.77], [4.13, 1.25, 37.16], [2.24, 0.63, 37.16], [1.35, 1.25, 35.54], [5.03, 0.63, 35.54], [4.13, 1.25, 33.92], [2.24, 0.63, 33.92], [1.35, 1.25, 32.3], [5.03, 0.63, 32.3], [4.14, 1.26, 30.69], [2.25, 0.63, 30.69], [1.36, 1.25, 29.07], [5.04, 0.63, 29.08], [4.15, 1.24, 27.45], [2.26, 0.65, 27.42], [1.38, 1.34, 25.82], [5.12, 0.59, 25.9], [0.45, 4.0, 46.56], [4.27, 3.28, 47.04], [3.4, 3.8, 45.27], [1.53, 3.18, 45.24], [0.62, 3.8, 43.61], [4.29, 3.18, 43.63], [3.4, 3.8, 42.01], [1.51, 3.18, 42.01], [0.61, 3.8, 40.39], [4.29, 3.18, 40.39], [3.4, 3.8, 38.77], [1.51, 3.18, 38.77], [0.61, 3.8, 37.16], [4.29, 3.18, 37.16], [3.4, 3.8, 35.54], [1.51, 3.18, 35.54], [0.61, 3.8, 33.92], [4.29, 3.18, 33.92], [3.4, 3.8, 32.3], [1.51, 3.18, 32.3], [0.6, 3.8, 30.7], [4.28, 3.18, 30.69], [3.36, 3.8, 29.07], [1.48, 3.17, 29.1], [0.54, 3.81, 27.54], [4.23, 3.16, 27.45], [3.25, 3.79, 25.82], [1.31, 3.27, 25.89]], "largest_force_eV_per_A": 0.051}, "notes_on_the_results": {"warnings": ["Alone, the slab of BP has states deep in its gap, as a face that isn't fully reconstructed does. Its bare levels, the dipole and the work may therefore be far from a real surface's, and so may the line-up where the crystals hardly bond.", "In r²SCAN's narrower gaps the two crystals' bands overlap, so charge that passes between them may make the offsets too small."]}, "run_times": ["structure search with the learned potential PET-MAD and D3 (154 atoms): 388 s on 16 vCPUs (AMD EPYC).", "r²SCAN+rVV10 potentials and edges of a bulk crystal in our DFT code, 2 runs (2 to 10 atoms): 6 to 10 s each on 16 vCPUs (AMD EPYC, Intel Xeon).", "HSE06 band edges of a bulk crystal in our DFT code, 2 runs (2 to 10 atoms): 7 to 19 s each on 16 vCPUs (AMD EPYC, Intel Xeon).", "r²SCAN+rVV10 relaxation of a slab in our DFT code, 3 runs (70 to 154 atoms): 54 to 281 s each on 16 vCPUs (AMD EPYC, Intel Xeon).", "r²SCAN+rVV10 single point of a slab in our DFT code, 3 runs (70 to 154 atoms): 26 to 113 s each on 16 vCPUs (AMD EPYC)."]}